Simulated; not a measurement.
{"property": "cleavage", "host": "MgO", "host_structure": "rock-salt", "plane": "(1 0 0)", "series": ["The cleavage of rock-salt MgO", "The cleavage of rock-salt crystals on (1 0 0)"], "definition": "The work of separation is the energy to part the crystal at a cut, per unit area, and so is the sum of the two new faces' energies. The rigid one moves the two sides apart with no atom relaxed, and the traction is its slope with the opening. The cut is the one with the lowest relaxed work that was found in the plane's own cell, and the lowest work also counts any wider cell that was searched. Griffith's toughness is the stress intensity at which a sharp mode-I crack on this plane releases the lowest work, by anisotropic elasticity in plane strain. It is given as a range over the directions of the crack's front. It leaves out lattice trapping and plastic flow, so a ductile metal's real toughness is far higher. The z axis is the plane's normal, so a slab's upper face is (1 0 0).", "method": "r²SCAN in VASP 6.6.1 (a patched build), on 16 atoms that are 16.8 Å thick, in a cell of 2.97 × 2.97 Å, with about 12.5 Å of vacuum once they're apart. The learned potential PET-MAD ranked 2 cuts of the plane's own cell, and searched the lowest for other forms, in 34 relaxations from shakes and bursts of heat. It searched 2 doubled cells and the 2×2 one likewise, for reconstructions and stepped cuts, in 1057 more. r²SCAN then relaxed the starts that are listed, and every value and structure here is DFT's. No atom was added or removed, and a reconstruction of a longer period would be missed. Forms in which N or O pairs as in a molecule were left out, where there was any other. Proposed forms in which a layer peels off were left out, since in a metastable crystal they begin another phase. So were clean faces on which the search's heat or hard shakes had put an atom on another element's site, or sunk one metal below another, which takes diffusion. The slab's middle, with 4 of its atoms, was held as in the crystal. The rest was relaxed on 25 k-points, and the energy is on 64 k-points, with Gaussian smearing of 0.07 eV and, where its faces differ, a dipole correction. A relaxation had that only if the slab has a gap and its two vacuum levels differ by over 1 eV. The closed cell has the same points in the plane, and its cut was opened by lengthening its third vector. All values are from plane waves to 600 eV and the PAW datasets Mg and O_GW_new. Stresses were corrected for the basis's Pulay stress. Moments, parallel on each face, were tried on the atoms that lose bonds, in the rigid cut and in any low slab with a gap under 0.6 eV. A magnetic state is given if it's over 4 meV lower, so where moments are just setting in, a traction can be too high by a few per cent of the peak. PBEsol and r²SCAN+rVV10 repeated the key energies, and the traction at r²SCAN's peak, as single points on its structures, strained to their own lattices, but for r²SCAN+rVV10, which is on r²SCAN's. HSE06 repeated the relaxed work on the unstrained structures and 25 k-points, with r²SCAN's change to the finer mesh added. The other functionals had the starting moments of r²SCAN's magnetic states, and tried no others. Bader's charges are from critic2. Neighbours are listed out to 2.56 Å, or to 1.22 times the nearest one's distance if that is more, and gaps are those on the k-mesh. There is no spin–orbit coupling, zero-point motion or temperature.", "known_errors": "On the cases calculated so far, the main method missed its check against published measurements, most of them taken from abstracts or at second hand: Griffith's toughness was off by 31% (0.18 MPa√m) at the median of 37 measured planes of brittle crystals, and too low in 25, and the order was right in 92% of the pairs whose measurements differ by over 30%. The plane of lowest toughness was one that is seen to cleave most readily in 36 of 47 crystals. In a sample of planes, a finer k-mesh or a thicker slab moved the work by under 1%, but by 3% where a face reconstructs deeply. Single points in a second code, our DFT code, on the same structures gave most works within 2%, and all within about 4%. With dispersion a slab still attracts its images: twice the vacuum raised such functionals' works by up to 0.013 J/m², which is 3% of a layered crystal's. A harder search of the wider cells was then added wherever a wider form competes, except in metallic elements, but such a plane may have a still lower one. The traction is that of the cut of the lowest rigid work, and on the learned potential another cut's peak is over 10% lower in 4% of planes.", "rigid_work_of_separation_J_per_m2": {"r2SCAN": 2.25, "PBEsol": 2.09, "r2SCAN+rVV10": 2.62}, "relaxed_work_of_separation_J_per_m2": {"r2SCAN": 2.21, "PBEsol": 2.05, "r2SCAN+rVV10": 2.58, "HSE06": 1.974}, "agreement_on_the_lowest_work": "The methods span 0.606 J/m², or 28% of their mean size.", "peak_traction_GPa": {"r2SCAN": 19.9, "PBEsol": 18.7, "r2SCAN+rVV10": 21.0}, "agreement_on_the_traction": "The methods span 2.3 GPa, or 12% of their mean size.", "opening_at_the_peak_r2SCAN_ang": 0.38, "Griffith_toughness_r2SCAN_MPa_sqrt_m": [0.85, 0.85], "stiffness_along_the_normal_r2SCAN_GPa": 319, "cut": {"bonds_broken_in_the_cell": "2 Mg–O of 2.10 Å", "outermost_atoms": "1 Mg + 1 O on both faces", "gap_between_its_atomic_planes_ang": 2.1, "bonds_broken_per_nm2": 22.7, "rigid_work_per_broken_bond_r2SCAN_eV": 0.62}, "perfect_crystal_r2SCAN": {"space_group": "Fm-3m (225)", "conventional_cell_to_which_the_indices_refer": {"a_ang": 4.195}, "gap_eV": 5.73, "atoms": [{"element": "Mg", "neighbours_ang": "6 O at 2.098", "bader_charge_e": 1.67}, {"element": "O", "neighbours_ang": "6 Mg at 2.098", "bader_charge_e": -1.67}]}, "rigid_opening_r2SCAN": {"columns": ["opening_ang", "energy_J_per_m2", "traction_GPa", "gap_eV"], "rows": ["0 | 0.0 | 0.01 | 5.73", "0.15 | 0.129 | 14.9 | 5.61", "0.3 | 0.396 | 19.5 | 5.46", "0.38 | 0.554 | 19.9 | 5.36", "0.45 | 0.691 | 19.6 | 5.27", "0.6 | 0.971 | 17.7 | 5.06", "0.8 | 1.287 | 14.1 | 4.76", "1.05 | 1.587 | 10.4 | 4.41", "1.4 | 1.863 | 5.94 | 4.03", "1.9 | 2.073 | 2.82 | 3.67", "2.6 | 2.193 | 0.98 | 3.45", "3.6 | 2.24 | 0.19 | 3.43", "apart | 2.25 | – | 3.93"]}, "starts_on_the_coarser_mesh_r2SCAN": [{"start": "the rigid cut", "work_J_per_m2": 2.21, "ended": "as the one given"}, {"start": "a shake of the best", "work_J_per_m2": 2.21}], "relaxed_slab_r2SCAN": {"slab_gap_eV": 4.33, "ionisation_energy_of_the_highest_filled_level_which_may_be_a_surface_state_eV": 5.44, "outermost_atoms_of_either_face": [{"element": "O", "depth_ang": 0.0, "moved_outwards_ang": 0.02, "moved_sideways_ang": 0.0, "neighbours_ang": "4 Mg at 2.098, 1 Mg at 2.117", "bader_charge_e": -1.68}, {"element": "Mg", "depth_ang": 0.05, "moved_outwards_ang": -0.02, "moved_sideways_ang": 0.0, "neighbours_ang": "1 O at 2.080, 4 O at 2.098", "bader_charge_e": 1.68}, {"element": "Mg", "depth_ang": 2.12, "moved_outwards_ang": 0.0, "moved_sideways_ang": 0.0, "neighbours_ang": "5 O at 2.098, 1 O at 2.117", "bader_charge_e": 1.67}, {"element": "O", "depth_ang": 2.13, "moved_outwards_ang": 0.0, "moved_sideways_ang": 0.0, "neighbours_ang": "1 Mg at 2.080, 5 Mg at 2.097", "bader_charge_e": -1.67}], "structure": {"cell_ang": [[2.966, 0.0, 0.0], [0.0, 2.966, 0.0], [0.0, 0.0, 27.2]], "atoms_ang": ["Mg 1.483 1.483 6.271", "O -2.966 0.000 6.226", "Mg 2.966 2.966 8.343", "O -1.483 1.483 8.351", "Mg 4.450 4.450 10.446", "O 0.000 2.966 10.445", "Mg 5.933 5.933 12.543", "O 1.483 4.450 12.543", "Mg 7.416 7.416 14.640", "O 2.966 5.933 14.640", "Mg 8.899 8.899 16.738", "O 4.450 7.416 16.738", "Mg 10.383 10.383 18.840", "O 5.933 8.899 18.832", "Mg 11.866 11.866 20.912", "O 7.416 10.383 20.957"]}}, "run_times": ["r²SCAN relaxation of the crystal, in VASP (2 atoms): 50 s on 16 vCPUs (AMD EPYC).", "a search of cuts and their faces on the learned potential PET-MAD (16 atoms): 92 s on 16 vCPUs (AMD EPYC).", "r²SCAN relaxation of a slab, in VASP (16 atoms): 196 s on 16 vCPUs (AMD EPYC).", "r²SCAN relaxation of a slab, from a shake, in VASP (16 atoms): 325 s on 16 vCPUs (AMD EPYC).", "r²SCAN single point of the closed cell, in VASP, 2 runs (16 atoms): 27 to 145 s each on 16 vCPUs (AMD EPYC).", "r²SCAN single point of a slab, in VASP, 3 runs (16 atoms): 54 to 433 s each on 16 vCPUs (AMD EPYC).", "r²SCAN single point of a partly opened cut, in VASP, 11 runs (16 atoms): 37 to 67 s each on 16 vCPUs (AMD EPYC, Intel Xeon).", "PBEsol relaxation of the crystal, in VASP (2 atoms): 9 s on 16 vCPUs (AMD EPYC).", "PBEsol single point of the closed cell, in VASP (16 atoms): 18 s on 16 vCPUs (AMD EPYC).", "PBEsol single point of a slab, in VASP, 2 runs (16 atoms): 37 to 44 s each on 16 vCPUs (AMD EPYC).", "PBEsol single point of a partly opened cut, in VASP (16 atoms): 21 s on 16 vCPUs (AMD EPYC).", "r²SCAN+rVV10 single point of the closed cell, in VASP (16 atoms): 42 s on 16 vCPUs (AMD EPYC).", "r²SCAN+rVV10 single point of a slab, in VASP, 2 runs (16 atoms): 88 to 128 s each on 16 vCPUs (AMD EPYC).", "r²SCAN+rVV10 single point of a partly opened cut, in VASP (16 atoms): 64 s on 16 vCPUs (AMD EPYC).", "HSE06 single point of the closed cell, in VASP (16 atoms): 258 s on 32 vCPUs (AMD EPYC).", "HSE06 single point of a slab, in VASP (16 atoms): 322 s on 32 vCPUs (AMD EPYC).", "a search of faces in a wider cell on the learned potential PET-MAD, 3 runs (32 to 64 atoms): 641 to 2,963 s each on 16 vCPUs (AMD EPYC).", "r²SCAN phonons and stiffness of the unstrained crystal, in VASP (32 atoms): 373 s on 32 vCPUs (AMD EPYC)."]}